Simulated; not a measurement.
{"material": "P-6m2 MoC(10-11) on P-3m1 BaMg₂Sb₂(10-11)", "family": "metals on semiconductors and insulators", "design": {"substrate": "BaMg2Sb2", "film": "MoC", "fit": 1}, "method": "One abrupt interface between two stoichiometric slabs in vacuum, at 0 K, with the film strained to the substrate. Indices are on the axes of each space group's standard setting. Each crystal was relaxed beforehand in r²SCAN+rVV10 in VASP. The learned potential PET-MAD ranked its faces and endings, and with D3 chose the arrangement, and but for magnetic metals and some other magnets set the film's thinning and inner displacements and each slab's far face, which DFT holds as they are. r²SCAN+rVV10 in our DFT code (PAW, 480 eV, dipole correction) relaxed up to 6 Å on each side of the interface, and the same atoms of each slab alone, for up to three pairs of endings. The values are those of the pair with the highest work of separation less the cost of its two cuts, which is the potential's less what the bare slabs gain in DFT. Band edges are those of the unstrained bulk crystals in HSE06, plus any spin–orbit shift from r²SCAN in VASP, lined up by the atoms' potentials in each slab's middle, and followed to the interface along any field there.", "check_against_measurements": {"summary": "The barriers were compared with published measurements on 249 pairs, whatever face was measured and with a pair's two barriers related by its measured gap, and were 0.45 eV off for electrons and 0.53 for holes (root mean square), with the largest misses on wide gaps. Their differences between two substrates under one metal beat predicting none, though for electrons only narrowly without the gaps of over 5 eV, but those between two metals on one substrate didn't: they were 0.44 eV off against 0.38, though 70% of those measured at 0.2 eV or more had the right sign. The works were compared with those of 62 pairs, mostly from liquid drops on ceramics or glass and then raised by 28% (the median by which the solid metals' calculated surface energies exceed their liquids' measured surface tensions), and were 0.76 J/m² too high on average, most of all on nitrides, SiC and diamond, and their differences were worse than predicting none (1.04 against 0.54 J/m²). The dipole is unchecked. Where two metals' barriers were calculated to differ by 0.65 eV or more, the measured difference was typically a third of that, so a ranking of metals is the calculation's, and may not hold in real contacts. The 25 electron barriers that were calculated at 0.6 eV or less, with 1.5 eV or more for holes, were 0.5 eV too low on average. About a fifth of the library was added after this comparison: most of its magnets, ordered alloys and semimetals, every crystal of over 24 atoms, and those with Pr, Nd or a noble gas. Eleven electron barriers with those metals, seven of them Cr's, were then 0.77 eV off, or 0.43 without Cr on BN, which was 2.2 eV too low. Three more were stopped unfinished.", "properties": {"electron barrier": {"bar": "missed, with an error in a change of substrate of 0.63 eV, against a bar of 0.40 and 1.31 for predicting no change", "least_change_taken_as_resolved": "0.65 eV"}, "hole barrier": {"bar": "missed, with an error in a change of substrate of 0.80 eV, against a bar of 0.40 and 1.71 for predicting no change", "least_change_taken_as_resolved": "0.8 eV"}}, "failed": {"a barrier's change between two metals on one substrate": "an error of 0.44 eV, against a bar of 0.40 and 0.38 for predicting no change", "work of separation": "an error in a change of 1.04 J/m², against a bar of 0.45 and 0.54 for predicting no change"}}, "known_limit": "Against measurements of liquid metals on crystals with a gap, this method's works of separation did worse than predicting no change. They are those of ideal, clean faces, and can be many times the measured ones, above all on diamond, SiC and nitrides.", "warnings": ["Nothing tests how far the two crystals would react in time, or whether this interface could be grown. Other faces, endings or oxygen contents can give very different values."], "substrate": {"formula": "BaMg2Sb2", "space_group": "P-3m1", "lattice_lengths_A": [4.776, 4.776, 8.149], "face": "(10-11)", "cells_in_the_ending": 1, "outer_planes_before_relaxing": "Mg, BaSb at 1.0 Å, Sb at 1.3 Å, Mg at 2.1 Å", "on_the_relaxed_bare_face": "each element's outermost atom lies at a depth of 0.0 Å for Mg, 0.3 Å for Sb and 0.6 Å for Ba", "hse06_gap_eV": 1.17, "r2scan_rvv10_gap_without_spin_orbit_coupling_eV": 1.16, "spin_orbit_coupling_included": true, "bare_ionisation_energy_eV": 3.87, "bare_electron_affinity_eV": 2.71}, "film": {"formula": "MoC", "space_group": "P-6m2", "lattice_lengths_A": [2.909, 2.909, 2.82], "face": "(10-11)", "cells_in_the_ending": 1, "outer_planes_before_relaxing": "Mo, C at 0.3 Å, Mo at 1.9 Å, C at 2.2 Å", "on_the_relaxed_bare_face": "each element's outermost atom lies at a depth of 0.0 Å for Mo and 0.2 Å for C", "note": "The lattice lengths are the unstrained crystal's, and the bare levels the strained film's.", "bare_work_function_eV": 4.04}, "fit": "8 cells of MoC(10-11) on 2 of BaMg₂Sb₂(10-11), with [14-5-6] along [2-1-1-3], in 87.3 Å² and 172 atoms; the film is strained by +0.2% and −1.0% in the plane and +0.4% along its normal", "values": {"electron_barrier_eV": 0.32, "hole_barrier_eV": 0.84, "work_of_separation_J_per_m2": 1.44, "shortest_distance_across_A": 2.35, "interface_dipole_eV": 1.01}, "standard_errors": {}, "definitions": {"electron_barrier_eV": "The substrate's conduction edge less the Fermi level.", "hole_barrier_eV": "The Fermi level less the substrate's valence edge.", "work_of_separation_J_per_m2": "The energy to part the interface into two relaxed slabs, with the film still strained.", "shortest_distance_across_A": "The shortest distance between an atom of the substrate and one of the film.", "interface_dipole_eV": "How far joining raises the film's levels against the substrate's, from where a common vacuum level puts them."}, "search": ["the learned potential PET-MAD, with D3's dispersion, relaxed 32 placings, and has a work of separation of 1.54 J/m² for this one", "BaMg₂Sb₂ ends, before relaxing and in one cell of its face, in Mg, BaSb at 1.0 Å, Sb at 1.3 Å, Mg at 2.1 Å", "MoC ends, before relaxing and in one cell of its face, in Mo, C at 0.3 Å, Mo at 1.9 Å, C at 2.2 Å"], "other_endings": [], "bonding": "shortest distance across 2.35 Å (C–Mg, the film's atom first); contacts within 1.17 times their covalent radii and 0.7 Å of both atoms' shortest: C–Mg 2.3 per nm² at 2.35–2.36 Å, Mo–Mg 4.6 per nm² at 2.77–2.89 Å, Mo–Sb 6.9 per nm² at 2.90–3.13 Å, Mo–Ba 3.4 per nm² at 3.07–3.59 Å", "structure": {"cell_A": [[2.388, 9.139, 0.0], [-9.552, 0.0, 0.0], [0.0, 0.0, 48.0]], "symbols": "Mg Sb Ba Sb Mg Mg Sb Ba Sb Mg Mg Sb Ba Sb Mg Mg Sb Ba Sb Mg Mg Sb Ba Sb Mg Mg Sb Ba Sb Mg Mg Sb Ba Sb Mg Mg Sb Ba Sb Mg Mg Sb Ba Sb Mg Mg Sb Ba Sb Mg Mg Sb Ba Sb Mg Mg Sb Ba Sb Mg C Mo C Mo C Mo C Mo C Mo C Mo C Mo C Mo C Mo C Mo C Mo C Mo C Mo C Mo C Mo C Mo C Mo C Mo C Mo C Mo C Mo C Mo C Mo C Mo C Mo C Mo C Mo C Mo C Mo C Mo C Mo C Mo C Mo C Mo C Mo C Mo C Mo C Mo C Mo C Mo C Mo C Mo C Mo C Mo C Mo C Mo C Mo C Mo C Mo C Mo C Mo C Mo C Mo C Mo C Mo C Mo", "substrate_atoms": 60, "positions_from_the_learned_potential_A": [[-2.39, 4.94, 7.39], [-4.77, 6.35, 7.74], [-2.39, 8.93, 7.97], [-2.39, 2.32, 8.22], [-4.77, 3.67, 9.12], [-4.77, 6.78, 10.61], [-2.39, 8.21, 11.42], [-2.39, 1.65, 11.69], [-4.78, 4.23, 11.93], [-2.39, 5.63, 12.76], [-2.39, 8.68, 14.31], [-2.39, 0.95, 15.14], [-4.78, 3.52, 15.38], [-2.39, 6.1, 15.62], [-4.78, 7.5, 16.45], [-2.39, 1.41, 17.99], [-4.78, 2.82, 18.83], [-2.39, 5.39, 19.07], [-4.78, 7.97, 19.3], [-4.78, 0.24, 20.14], [-4.78, 3.29, 21.68], [-2.39, 4.69, 22.51], [-4.77, 7.24, 22.78], [-4.79, 0.7, 22.99], [-2.36, 2.07, 23.64], [-2.42, 5.07, 25.36], [-4.85, 6.41, 26.52], [-2.52, 8.94, 26.36], [-2.26, 2.38, 26.44], [-4.64, 3.63, 27.28], [-7.16, 4.94, 7.39], [0.0, 6.35, 7.74], [-7.16, 8.93, 7.97], [-7.16, 2.32, 8.22], [0.0, 3.67, 9.12], [0.0, 6.78, 10.61], [-7.16, 8.21, 11.42], [-7.16, 1.65, 11.69], [-0.0, 4.23, 11.93], [-7.16, 5.63, 12.76], [-7.16, 8.68, 14.31], [-7.16, 0.95, 15.14], [0.0, 3.52, 15.38], [-7.16, 6.1, 15.62], [0.0, 7.5, 16.45], [-7.16, 1.41, 17.99], [0.0, 2.82, 18.83], [-7.16, 5.39, 19.07], [-0.0, 7.97, 19.3], [0.0, 0.24, 20.14], [-0.0, 3.29, 21.68], [-7.16, 4.69, 22.51], [-0.01, 7.25, 22.72], [0.05, 0.69, 22.94], [-7.15, 2.13, 23.79], [-7.18, 5.09, 25.41], [-0.07, 6.52, 26.11], [2.3, 8.9, 26.2], [-7.24, 2.52, 26.73], [-0.12, 4.02, 27.33], [-3.67, 3.75, 40.61], [-5.77, 3.96, 40.37], [-5.29, 2.5, 38.8], [-3.59, 3.81, 38.52], [-4.87, 4.65, 36.94], [-5.24, 2.55, 36.63], [-6.51, 3.41, 35.07], [-4.79, 4.71, 34.75], [-4.28, 3.29, 33.2], [-6.45, 3.46, 32.89], [-3.84, 5.47, 31.31], [-4.23, 3.34, 31.0], [-5.45, 4.16, 29.41], [-7.63, 4.34, 29.18], [0.21, 4.9, 40.61], [-1.88, 5.1, 40.37], [-1.41, 3.64, 38.8], [0.3, 4.95, 38.52], [-0.99, 5.8, 36.94], [-1.36, 3.69, 36.63], [-2.63, 4.55, 35.07], [-0.91, 5.86, 34.75], [-0.4, 4.43, 33.19], [-2.56, 4.6, 32.89], [0.04, 6.59, 31.3], [-0.34, 4.48, 30.96], [-1.63, 5.31, 29.42], [-3.75, 5.54, 29.16], [-5.76, 0.33, 40.61], [-7.85, 0.53, 40.37], [-4.99, 8.21, 38.8], [-5.67, 0.38, 38.52], [-6.96, 1.23, 36.94], [-4.94, 8.26, 36.63], [-6.21, 9.12, 35.07], [-6.88, 1.29, 34.75], [-3.99, 8.99, 33.21], [-8.54, 0.02, 32.89], [-5.95, 2.04, 31.35], [-3.95, 9.04, 31.03], [-7.65, 0.7, 29.53], [-0.24, 0.93, 29.24], [-1.88, 1.47, 40.61], [-3.97, 1.68, 40.37], [-3.5, 0.21, 38.8], [-1.79, 1.52, 38.52], [-3.08, 2.37, 36.94], [-3.45, 0.26, 36.63], [-4.72, 1.12, 35.07], [-3.0, 2.43, 34.75], [-2.49, 1.0, 33.2], [-4.65, 1.18, 32.9], [-2.05, 3.17, 31.34], [-2.43, 1.06, 31.01], [-3.78, 1.88, 29.52], [-5.91, 1.98, 29.22], [-7.55, 2.61, 40.61], [-0.09, 2.82, 40.37], [-9.17, 1.36, 38.8], [-7.47, 2.67, 38.52], [0.8, 3.51, 36.94], [-9.12, 1.4, 36.63], [-0.84, 2.26, 35.07], [0.88, 3.57, 34.75], [-8.17, 2.14, 33.2], [-0.77, 2.32, 32.89], [-7.72, 4.31, 31.3], [-8.11, 2.19, 31.0], [0.14, 3.05, 29.44], [-2.1, 3.21, 29.19], [-1.58, 7.18, 40.61], [-3.68, 7.39, 40.37], [-3.2, 5.93, 38.8], [-1.5, 7.24, 38.52], [-2.79, 8.08, 36.94], [-3.15, 5.97, 36.63], [-4.42, 6.83, 35.07], [-2.71, 8.14, 34.75], [-2.19, 6.71, 33.19], [-4.35, 6.88, 32.88], [-1.75, 8.87, 31.34], [-2.12, 6.75, 30.99], [-3.4, 7.65, 29.48], [-5.57, 7.78, 29.17], [-7.25, 8.32, 40.61], [0.2, 8.53, 40.37], [0.68, 7.07, 38.8], [-7.17, 8.38, 38.52], [-1.29, 0.08, 36.94], [0.73, 7.11, 36.63], [-0.54, 7.98, 35.07], [-1.21, 0.14, 34.75], [1.69, 7.85, 33.19], [-0.46, 8.02, 32.89], [-0.27, 0.88, 31.3], [1.74, 7.88, 30.97], [0.46, 8.76, 29.45], [-1.71, 8.93, 29.3], [-5.46, 6.04, 40.61], [-7.56, 6.25, 40.37], [-7.08, 4.78, 38.8], [-5.38, 6.09, 38.52], [-6.67, 6.94, 36.94], [-7.03, 4.83, 36.63], [1.25, 5.69, 35.07], [-6.59, 7.0, 34.75], [-6.07, 5.57, 33.18], [1.32, 5.74, 32.87], [-5.64, 7.72, 31.3], [-6.01, 5.61, 30.97], [-7.31, 6.44, 29.43], [0.1, 6.63, 29.08]], "relaxed_positions_A": [[-2.39, 4.94, 7.39], [-4.77, 6.35, 7.74], [-2.39, 8.93, 7.97], [-2.39, 2.32, 8.22], [-4.77, 3.67, 9.12], [-4.77, 6.78, 10.61], [-2.39, 8.21, 11.42], [-2.39, 1.65, 11.69], [-4.78, 4.23, 11.93], [-2.39, 5.63, 12.76], [-2.39, 8.68, 14.31], [-2.39, 0.95, 15.14], [-4.78, 3.52, 15.38], [-2.39, 6.1, 15.62], [-4.78, 7.5, 16.45], [-2.39, 1.41, 17.99], [-4.78, 2.82, 18.83], [-2.39, 5.39, 19.07], [-4.78, 7.97, 19.3], [-4.78, 0.24, 20.14], [-4.78, 3.29, 21.68], [-2.39, 4.69, 22.51], [-4.76, 7.24, 22.79], [-4.79, 0.7, 22.98], [-2.35, 2.06, 23.67], [-2.39, 5.17, 25.37], [-4.8, 6.49, 26.52], [-2.41, 9.04, 26.36], [-2.22, 2.47, 26.44], [-4.62, 3.69, 27.35], [-7.16, 4.94, 7.39], [0.0, 6.35, 7.74], [-7.16, 8.93, 7.97], [-7.16, 2.32, 8.22], [0.0, 3.67, 9.12], [0.0, 6.78, 10.61], [-7.16, 8.21, 11.42], [-7.16, 1.65, 11.69], [0.0, 4.23, 11.93], [-7.16, 5.63, 12.76], [-7.16, 8.68, 14.31], [-7.16, 0.95, 15.14], [0.0, 3.52, 15.38], [-7.16, 6.1, 15.62], [0.0, 7.5, 16.45], [-7.16, 1.41, 17.99], [0.0, 2.82, 18.83], [-7.16, 5.39, 19.07], [0.0, 7.97, 19.3], [0.0, 0.24, 20.14], [0.0, 3.29, 21.68], [-7.16, 4.69, 22.51], [-0.0, 7.25, 22.75], [0.05, 0.68, 22.93], [-7.15, 2.12, 23.8], [-7.15, 5.16, 25.42], [-0.03, 6.59, 26.15], [2.33, 8.99, 26.27], [-7.17, 2.57, 26.72], [-0.1, 4.06, 27.37], [-3.67, 3.77, 40.69], [-5.76, 3.98, 40.45], [-5.29, 2.52, 38.88], [-3.58, 3.83, 38.6], [-4.87, 4.67, 37.02], [-5.24, 2.56, 36.71], [-6.51, 3.42, 35.15], [-4.79, 4.73, 34.83], [-4.3, 3.29, 33.26], [-6.46, 3.46, 32.96], [-3.85, 5.45, 31.38], [-4.26, 3.32, 31.08], [-5.48, 4.16, 29.48], [-7.65, 4.33, 29.27], [0.21, 4.91, 40.69], [-1.88, 5.12, 40.45], [-1.41, 3.66, 38.88], [0.3, 4.97, 38.6], [-0.99, 5.81, 37.02], [-1.36, 3.7, 36.71], [-2.63, 4.57, 35.15], [-0.91, 5.87, 34.83], [-0.42, 4.43, 33.25], [-2.57, 4.6, 32.96], [0.02, 6.58, 31.35], [-0.37, 4.47, 31.05], [-1.65, 5.29, 29.49], [-3.76, 5.53, 29.26], [-5.76, 0.34, 40.69], [-7.85, 0.55, 40.45], [-4.99, 8.23, 38.88], [-5.67, 0.4, 38.6], [-6.96, 1.24, 37.02], [-4.94, 8.27, 36.71], [-6.21, 9.13, 35.15], [-6.88, 1.3, 34.83], [-4.0, 9.0, 33.27], [-8.55, 0.02, 32.96], [-5.97, 2.01, 31.39], [-3.96, 9.03, 31.1], [-7.68, 0.68, 29.6], [-0.24, 0.9, 29.32], [-1.87, 1.49, 40.69], [-3.97, 1.69, 40.45], [-3.5, 0.23, 38.88], [-1.79, 1.54, 38.6], [-3.08, 2.39, 37.02], [-3.45, 0.28, 36.71], [-4.72, 1.14, 35.15], [-3.0, 2.45, 34.83], [-2.51, 1.0, 33.26], [-4.67, 1.17, 32.97], [-2.08, 3.16, 31.37], [-2.45, 1.04, 31.08], [-3.81, 1.88, 29.56], [-5.91, 1.97, 29.28], [-7.55, 2.63, 40.69], [-0.09, 2.84, 40.45], [-9.17, 1.37, 38.88], [-7.46, 2.68, 38.6], [0.8, 3.53, 37.02], [-9.12, 1.42, 36.71], [-0.84, 2.28, 35.15], [0.88, 3.59, 34.83], [-8.19, 2.14, 33.26], [-0.79, 2.32, 32.95], [-7.74, 4.3, 31.36], [-8.14, 2.19, 31.07], [0.11, 3.04, 29.48], [-2.12, 3.24, 29.23], [-1.58, 7.2, 40.69], [-3.68, 7.41, 40.45], [-3.2, 5.94, 38.88], [-1.5, 7.25, 38.6], [-2.78, 8.1, 37.02], [-3.15, 5.99, 36.71], [-4.42, 6.85, 35.15], [-2.7, 8.16, 34.83], [-2.2, 6.71, 33.26], [-4.37, 6.88, 32.95], [-1.77, 8.87, 31.39], [-2.14, 6.74, 31.07], [-3.41, 7.64, 29.51], [-5.59, 7.79, 29.24], [-7.25, 8.34, 40.69], [0.21, 8.55, 40.45], [0.68, 7.09, 38.88], [-7.17, 8.4, 38.6], [-1.29, 0.1, 37.02], [0.73, 7.13, 36.71], [-0.54, 7.99, 35.15], [-1.21, 0.16, 34.83], [1.68, 7.85, 33.26], [-0.48, 8.02, 32.95], [-0.29, 0.86, 31.37], [1.72, 7.87, 31.05], [0.46, 8.74, 29.45], [-1.73, 8.92, 29.35], [-5.46, 6.06, 40.69], [-7.56, 6.26, 40.45], [-7.08, 4.8, 38.88], [-5.38, 6.11, 38.6], [-6.66, 6.96, 37.02], [-7.03, 4.85, 36.71], [1.25, 5.71, 35.15], [-6.58, 7.02, 34.83], [-6.09, 5.57, 33.25], [1.3, 5.74, 32.95], [-5.67, 7.72, 31.37], [-6.03, 5.6, 31.06], [-7.33, 6.43, 29.51], [0.11, 6.6, 29.16]], "largest_force_eV_per_A": 0.058}, "run_times": ["structure search with the learned potential PET-MAD and D3 (172 atoms): 216 s on 16 vCPUs (AMD EPYC).", "r²SCAN+rVV10 potentials and edges of a bulk crystal in our DFT code (5 atoms): 6 s on 16 vCPUs (AMD EPYC).", "HSE06 band edges of a bulk crystal in our DFT code (5 atoms): 8 s on 16 vCPUs (AMD EPYC).", "r²SCAN+rVV10 relaxation of a slab in our DFT code, 3 runs (60 to 172 atoms): 88 to 762 s each on 16 vCPUs (Intel Xeon).", "r²SCAN+rVV10 single point of a slab in our DFT code (172 atoms): 297 s on 60 vCPUs (AMD EPYC).", "r²SCAN+rVV10 single point of a slab in our DFT code, 2 runs (60 to 112 atoms): 57 to 218 s each on 16 vCPUs (Intel Xeon)."]}